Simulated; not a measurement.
{"reaction": "Si(CH3)3(NHSi(CH3)3) + Si(NH2)(OSiH3)3 → Si(CH3)3(NHSi(OSiH3)3) + Si(CH3)3(NH2)", "site": "Si(NH2)(OSiH3)3 stands for an amino group on oxide. The surface is silicon oxynitride.", "what": "Exchange. It breaks Si–N and H–N, and makes Si–N and H–N.", "about": "In area-selective deposition, unwanted growth often starts at a few sites or flaws of the surface that should stay bare. This is one first reaction at such a site, of a precursor, a fragment of one, an inhibitor, a co-reactant or a by-product. The second reactant is a small molecule that stands for one site of a surface, and its other groups only cap the bonds that would go on into the solid. It's free in the gas, so it lacks the solid's stiffness, crowding and neighbouring sites, and a cap that bends round and binds can set a value or a trend. Each molecule is taken as a monomer, though some dimerise, as many of Al's do. The entropies and rates are those of two free molecules, so they don't give a chance of sticking to a surface. The reaction was listed by rule, so the same pair may react faster in another way, and its molecules may never have been made. A complex may be held by a cap, and needn't be the lowest. Formulas show which atoms were joined at the start, and no multiple bonds.", "method": {"program": "PySCF 2.15.1, in Gaussian basis sets with density fitting. Elements beyond Kr have scalar-relativistic core potentials, and lighter ones no relativity.", "search": "The learned potential OrbMol-v2 searched each molecule's shapes, conformers and spins. It sought the path from random guesses with the bonds half made, and by drawing the free molecules together, and followed each saddle down on both sides. Isomers of one complex are taken to interconvert freely.", "structures": "The lowest few forms of each molecule and the lowest path's saddles were relaxed in ωB97X-D3(BJ), in def2-TZVP with def2-SVP on C and H. So were that path's intermediates, and the reactants' complex and the deepest one where the potential binds them by over 34 kJ/mol, in one whole spin. That functional also gave the harmonic vibrations (by finite differences), the dipoles, the Mayer bond orders and the Hirshfeld charges, whose free atoms are spherical, spin-restricted Hartree–Fock ones.", "energies": "Single points on those structures in def2-TZVPD, with no counterpoise correction. ωB97M-V is the main method, and each molecule has the spin that is lowest in it. Open shells are unrestricted, and so is a singlet saddle, pair's complex or molecule with a partly filled d shell, where ωB97X-D3(BJ) finds that lower. Those states were tested for stability only in that functional, from which the others start. The d⁰ molecules of Cr, Ru and Os were tested too, unless a doubt says otherwise, but are taken as open shells only where all four functionals prefer that by 8 kJ/mol or more, since exact exchange favours it. Other singlet molecules are restricted and untested. r²SCAN has no exact exchange, and usually puts barriers too low. Spin–orbit coupling is left out, but for the levels of free O, OH and halogen atoms, which are from separate first-order PBE0 runs in our DFT code.", "thermal_terms": "Ideal gases at 1 bar, of rigid rotors with unscaled harmonic vibrations, each in one conformer. The entropy of modes under about 100 cm⁻¹ is damped by Grimme's formula. All the methods share these terms.", "rates": "Transition-state theory from the free reactants over each saddle, with Eckart's tunnelling. That is in series with their meeting, as hard spheres 5 Å across, and with the products' parting, by detailed balance with such a meeting (or for a single product, with its falling apart at kT/h). They're forward rates, in the limit of high pressure, with any complex in a steady state. An error of 10 kJ/mol changes one eightfold at 300 °C. The shared entropies' error can be tenfold too, and isn't in the spread."}, "known_errors": ["Against measurements on small molecules, ωB97M-V missed three of our five marks. Its reaction enthalpies are off by 7 kJ/mol on average (8%) in 27 cases with no transition metal, which passed, and by 20 (24%) in 14 with one, which missed. Its 16 rates of abstraction are off threefold on average, which passed. Its 12 other rates are off twentyfold, and their changes between like cases by 106%, which missed. The worst are its only two of transition metals: Ti(NMe2)4 with NH3 is ten million times too slow, for no known reason, and Fe(CO)4 with H2, which changes spin, 20,000 times too fast. Its 20 activation energies are off by 7 kJ/mol (42%), which missed. In that order CCSD(T), which lacks that Ti case, is off by 6%, 16%, elevenfold, eightfold and 21%. Four more cases have no calculated rate. Nearly all the rates are of silanes and germanes, and none is of Mo, W, Ru, Rh or Ir, nor of an exchange between centres, a silylation, an addition to an oxo or a transfer of O.", "In 47 random cases with a rate, most of them small, a separate search from other random starts gave one over ten times higher in 1 (2%), by 300,000 times, and over ten times lower in 2.", "DFT refines only the potential's lowest saddle for a stage, unless that fails. ", "No site's model was checked against a measurement on a surface. So a small difference between two sites may be chance."], "molecules": {"Si(CH3)3(NHSi(CH3)3)": {"spin": "singlet", "reacting_bonds": ["Si–N 1.73 Å, order 1.08"], "charges_e": ["Si +0.42"], "dipole_D": 0.46, "symmetry_number": 2}, "Si(NH2)(OSiH3)3": {"spin": "singlet", "reacting_bonds": ["H–N 1.01 Å, order 0.93"], "dipole_D": 1.16, "symmetry_number": 1}, "Si(CH3)3(NHSi(OSiH3)3)": {"spin": "singlet", "reacting_bonds": ["Si–N 1.75 Å, order 1.01"], "charges_e": ["Si +0.43"], "dipole_D": 1.21, "symmetry_number": 1}, "Si(CH3)3(NH2)": {"spin": "singlet", "reacting_bonds": ["H–N 1.01 Å, order 0.95"], "dipole_D": 0.75, "symmetry_number": 1}}, "reaction_enthalpy_at_298_K_kJ_mol": {"ωB97M-V": -6.0, "PW6B95-D3(BJ)": -6.6, "PBE0-D3(BJ)": -7.1, "r²SCAN-D4": -6.2, "range": "1.1 kJ/mol, of values near zero", "signs": "agree"}, "of_which_zero_point_kJ_mol": 0.0, "reaction_entropy_at_298_K_J_mol_K": -8.9, "ωB97M-V_reaction_free_energy_at_1_bar_kJ_mol": {"100 °C": -2.6, "200 °C": -1.5, "300 °C": -0.4, "400 °C": 0.7}, "paths": [{"whole_spin": "singlet", "tries": 224, "path": "The lowest found. A lower one may exist.", "stages": [{"saddle_between": "the reactants' complex and the products' complex, by descents on the potential, whose saddle is like this one", "imaginary_mode_cm-1": "164i", "enthalpy_over_the_free_reactants_at_298_K_kJ_mol": {"ωB97M-V": 127.4, "PW6B95-D3(BJ)": 125.8, "PBE0-D3(BJ)": 120.1, "r²SCAN-D4": 124.9, "range": "7.3 kJ/mol, 6% of their mean size", "signs": "agree"}, "of_which_zero_point_kJ_mol": 10.1, "entropy_at_298_K_J_mol_K": -249.7, "parting": ["Si–N 1.89 Å, order 0.76", "H–N 1.71 Å, order 0.14"], "forming": ["Si–N 2.37 Å, order 0.37", "H–N 1.06 Å, order 0.79"], "charge_on_the_first_reactants_atoms_e": 0.32, "structure_Å": "C 0.00 0.00 0.00; H -0.81 -0.59 0.46; H -0.42 0.98 -0.28; H 0.74 0.19 0.79; Si 0.86 -0.91 -1.44; C 2.11 0.34 -2.03; H 1.84 0.75 -3.01; H 3.08 -0.16 -2.16; H 2.22 1.17 -1.32; C 1.41 -2.49 -0.59; H 2.44 -2.74 -0.89; H 1.37 -2.40 0.50; H 0.77 -3.34 -0.89; N -0.73 -1.16 -2.44; H -1.31 -1.79 -1.88; Si -1.79 0.17 -3.07; C -0.84 1.75 -3.25; H -0.41 2.09 -2.30; H -1.54 2.53 -3.61; H -0.03 1.65 -3.99; C -2.45 -0.45 -4.70; H -1.63 -0.70 -5.39; H -3.07 -1.35 -4.57; H -3.07 0.33 -5.18; C -3.17 0.34 -1.83; H -3.89 1.10 -2.18; H -2.80 0.66 -0.85; H -3.73 -0.60 -1.71; N 1.42 -2.13 -3.40; H -0.24 -1.74 -3.18; H 1.81 -3.03 -3.15; Si 1.99 -1.53 -4.84; O 1.86 -2.57 -6.12; Si 0.70 -3.72 -6.31; H 0.74 -4.19 -7.72; H 0.94 -4.88 -5.41; H -0.65 -3.17 -6.03; O 1.07 -0.21 -5.25; Si 0.81 0.42 -6.74; H 0.11 1.72 -6.56; H 2.08 0.63 -7.47; H -0.07 -0.48 -7.54; O 3.56 -1.05 -4.91; Si 4.79 -1.42 -5.92; H 4.47 -1.06 -7.32; H 5.11 -2.87 -5.85; H 5.98 -0.65 -5.49"}], "lowest_complexes_found": [{"what": "the products' complex", "enthalpy_over_the_free_reactants_at_298_K_kJ_mol": {"ωB97M-V": -39.7, "PW6B95-D3(BJ)": -42.7, "PBE0-D3(BJ)": -44.8, "r²SCAN-D4": -39.4, "range": "5.4 kJ/mol, 13% of their mean size", "signs": "agree"}, "entropy_at_298_K_J_mol_K": -193.6, "parting": ["Si–N 4.39 Å, order 0.00", "H–N 3.02 Å, order 0.00"], "forming": ["Si–N 1.74 Å, order 1.03", "H–N 1.01 Å, order 0.94"], "charge_on_the_first_reactants_atoms_e": 0.13}, {"what": "the reactants' complex", "enthalpy_over_the_free_reactants_at_298_K_kJ_mol": {"ωB97M-V": -31.4, "PW6B95-D3(BJ)": -33.9, "PBE0-D3(BJ)": -35.8, "r²SCAN-D4": -31.4, "range": "4.4 kJ/mol, 13% of their mean size", "signs": "agree"}, "entropy_at_298_K_J_mol_K": -208.9, "parting": ["Si–N 1.74 Å, order 1.03", "H–N 1.01 Å, order 0.90"], "forming": ["Si–N 3.86 Å, order 0.00", "H–N 2.22 Å, order 0.04"], "charge_on_the_first_reactants_atoms_e": 0.03}]}], "rates": {"°C": [100, 200, 300, 400], "log10_rate_constant_cm3_per_molecule_and_s": {"ωB97M-V": [-37.3, -33.4, -30.8, -29.0], "PW6B95-D3(BJ)": [-37.1, -33.2, -30.7, -28.9], "PBE0-D3(BJ)": [-36.3, -32.6, -30.2, -28.5], "r²SCAN-D4": [-37.0, -33.1, -30.6, -28.8], "range": [1.0, 0.8, 0.6, 0.5]}, "ωB97M-V_log10_chance_per_collision": [-27.7, -23.8, -21.3, -19.5], "ωB97M-V_limited_at_300_°C_by": "a saddle", "ωB97M-V_tunnelling_factor_at_the_highest_saddle": [1.0, 1.0, 1.0, 1.0]}, "run_times": ["search over shapes, conformers and spins, with the learned potential OrbMol-v2, 2 runs (28 to 31 atoms): 100 to 125 s each on 16 vCPUs (AMD EPYC, Intel Xeon).", "ωB97X-D3(BJ) relaxations and vibrations, and single points in four functionals, in PySCF, 2 runs (16 to 28 atoms): 289 to 2,268 s each on 8 vCPUs (AMD EPYC, Intel Xeon).", "search over shapes, conformers and spins, with the learned potential OrbMol-v2, 2 runs (16 to 19 atoms): 22 to 65 s each on 4 vCPUs (Intel Xeon).", "ωB97X-D3(BJ) relaxations and vibrations, and single points in four functionals, in PySCF (19 atoms): 1,183 s on 16 vCPUs (AMD EPYC).", "ωB97X-D3(BJ) relaxations and vibrations, and single points in four functionals, in PySCF (31 atoms): 2,613 s on 32 vCPUs (AMD EPYC).", "search for a reaction's path, with the learned potential OrbMol-v2 (47 atoms): 2,355 s on 16 vCPUs (AMD EPYC).", "ωB97X-D3(BJ) saddle search and vibrations, and single points in four functionals, in PySCF (47 atoms): 16,338 s on 32 vCPUs (AMD EPYC).", "ωB97X-D3(BJ) relaxation of a complex, its vibrations, and single points in four functionals, in PySCF, 2 runs (47 atoms): 15,974 to 16,135 s each on 32 vCPUs (AMD EPYC).", "search for a reaction's path, with the learned potential OrbMol-v2 (47 atoms): 2,136 s on 32 vCPUs (AMD EPYC)."]}